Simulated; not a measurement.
{"series": "Adsorption of compounds of S on β-Si₃N₄(0001) with 6.0 NH₂ and 6.0 NH per nm²", "what_changes": "the ligands", "about": "These values are gathered from the members' own records, and the series may have further members that aren't given here. A pair of members is compared in the methods that have both. The methods disagree on it if two put it in opposite orders, each by more than any stated margin, and it's otherwise too close to tell if one is within that margin. Signs are counted likewise. A percentage is null where the mean size is within the margin. Agreement between methods doesn't show that they're right.", "quantities": [{"quantity": "adsorption energy, in eV", "methods_and_checks": ["Plane-wave PAW DFT, with one adsorbate in a periodic slab's cell. A learned potential proposed the poses, r²SCAN+rVV10 relaxed the best, and the other functionals took its lowest structure, which they relaxed again on metals and left as it was elsewhere, so another form may be lower in them. Each value is for the lowest structure found in which the adsorbate stays whole, counted from the clean slab and the free adsorbate, and is negative for binding. A member that reacted in every start, or in effect in its lowest structure, is missing. Reactions weren't searched for and no barrier was calculated, so a member with no remark on a lower product may be only metastable too. Members can also differ in their cell, as each one's coverage shows, and unlike surfaces in their slab's thickness and in how fully they're ended."], "members": [{"member": "SOCl2", "note": "0.7 per nm²; no bond to the surface; its class is unchecked against measurements", "r²SCAN+rVV10": -0.82, "rev-vdW-DF2": -0.73, "RPBE-D3": -0.81, "HSE06-D3": -0.79, "ωB97M-V": -0.78}, {"member": "SF4", "note": "0.7 per nm²; S partly bonded to the surface's N at 2.29 Å; its class is unchecked against measurements", "r²SCAN+rVV10": -0.67, "rev-vdW-DF2": -0.63, "RPBE-D3": -0.68, "HSE06-D3": -0.54, "ωB97M-V": -0.45}, {"member": "SF6", "note": "0.7 per nm²; no bond to the surface; its class is unchecked against measurements", "r²SCAN+rVV10": -0.26, "rev-vdW-DF2": -0.19, "RPBE-D3": -0.21, "HSE06-D3": -0.23, "ωB97M-V": -0.25}], "agreement": {"margin": 0.05, "all methods": {"on_each_member's_sign": {"agree": 3, "disagree": 0}, "on_each_pair's_order": {"agree": 3, "disagree": 0}}, "rev-vdW-DF2 against r²SCAN+rVV10": {"on_each_member's_sign": {"agree": 3, "disagree": 0}, "on_each_pair's_order": {"agree": 3, "disagree": 0}, "mean_difference": 0.0667, "mean_absolute_difference_as_percent_of_the_mean_size": 11.4, "mean_absolute_difference_in_changes_between_members_as_percent_of_their_mean_size": 8.9}, "RPBE-D3 against r²SCAN+rVV10": {"on_each_member's_sign": {"agree": 3, "disagree": 0}, "on_each_pair's_order": {"agree": 3, "disagree": 0}, "mean_difference": 0.0167, "mean_absolute_difference_as_percent_of_the_mean_size": 4.0, "mean_absolute_difference_in_changes_between_members_as_percent_of_their_mean_size": 10.7}, "HSE06-D3 against r²SCAN+rVV10": {"on_each_member's_sign": {"agree": 3, "disagree": 0}, "on_each_pair's_order": {"agree": 3, "disagree": 0}, "mean_difference": 0.0633, "mean_absolute_difference_as_percent_of_the_mean_size": 10.9, "mean_absolute_difference_in_changes_between_members_as_percent_of_their_mean_size": 17.9}, "ωB97M-V against r²SCAN+rVV10": {"on_each_member's_sign": {"agree": 3, "disagree": 0}, "on_each_pair's_order": {"agree": 3, "disagree": 0}, "mean_difference": 0.09, "mean_absolute_difference_as_percent_of_the_mean_size": 15.4, "mean_absolute_difference_in_changes_between_members_as_percent_of_their_mean_size": 37.5}}}]}